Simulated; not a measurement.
{"subject": "Segregation of Sc to the Σ13 (431)[-111] symmetric tilt boundary of Mo (bcc)", "series": ["Guests at the Σ13 (431)[-111] symmetric tilt boundary of Mo (bcc), in which the guest changes", "Sc at the grain boundaries of Mo (bcc), in which the boundary changes", "Sc at the Σ13 (431)[-111] symmetric tilt boundary of bcc metals, in which the host changes"], "method": "Plane-wave PAW r²SCAN, at a cutoff of 450 eV, with no spin–orbit coupling, zero-point energy or entropy. The periodic cell has 160 sites and one guest for every 1.01 nm² of the boundary, 10.3 Å from its images. Its size is fixed, and its second boundary, whose atoms are held, is 12.6 Å away. The learned potential PET-MAD proposed forms at the boundary from 21 starts. r²SCAN relaxed 6 of those forms, mostly the likeliest to be lowest. The perfect crystal, in a cell of 128 sites, was searched likewise. The starts had the guest both on sites and in holes, and an atom that it replaces goes to the perfect crystal. A guest beside a vacancy wasn't tried, and a large one may lie lower there. Relaxations ran to 0.015 eV/Å, looser than the program's default, on 4 k-points with a Gaussian smearing of 0.25 eV. Each energy is a single point on 24 k-points, at a smearing of 0.15 eV, with a search for lower electronic states, extrapolated to no smearing. In those the program solves a few k-points and interpolates to the rest, which isn't its default, and the search's trials take a coarser mesh. The other cells' meshes are about as dense. The other methods are such single points on r²SCAN's lowest structures, scaled to their own volume of Mo: PBEsol (300 eV, lengths × 0.9932) and RPBE (300 eV, lengths × 1.008). Neighbours are an element's atoms up to 1.25 times as far as its nearest. A segregation energy is a form's energy less that of the guest's lowest form in the perfect crystal, so a negative one means that the boundary binds it. Whether the guest would dissolve or precipitate isn't tested.", "known_errors": "In our tests on 14 cases in metals, twice the area moved the lowest segregation energy by 0.04 eV on average (6% of the mean size, and at most 0.20 eV), and the change in the work of separation by 0.05 eV on average (5% of the mean size, and at most 0.39 eV). Harder searches on other potentials found a form over 0.05 eV lower, in the bulk or at the boundary, in none of 40 random cases, and on the faces in 1 of 40.", "lab_check": "This sort missed its lab check, of segregation energies in metals. Differences between guests' enthalpies in one metal were off by 0.43 eV, or 139% of their measured size. The median of three of our higher-energy boundaries stood for a polycrystal. Ours is the lowest site's energy at 0 K, while a measurement is made hot, and averages over many sites.", "clean_boundary": {"method": "r²SCAN", "crystal": "bcc", "sigma": 13, "disorientation_deg": 27.8, "energy_J_m2": 1.931, "excess_volume_A": 0.25, "work_of_separation_J_m2": 4.53, "roomiest_hole_radius_A": 2.06, "roomiest_hole_radius_in_the_bulk_A": 1.76, "repeat_in_coincidence_cells": 1, "found_by": "A search of 2,399 trials on interatomic potentials, ranked by the learned PET-MAD, varied the grains' slide, the boundary's number of atoms and its repeat, at the crystal's composition. r²SCAN relaxed the lowest candidates, and this is the lowest of those that ended soundly, or the simplest that ties with it."}, "in_the_perfect_crystal": [{"form": "in place of Mo", "r²SCAN": {"site_without_the_guest": {"neighbours": "14 Mo at a mean 2.91 Å", "Voronoi_volume_A3": 15.6}, "guest_to_neighbours_A": {"Mo": [2.78, 2.78, 2.78, 2.78, 2.78, 2.78, 2.78, 2.78, 3.15, 3.15, 3.15, 3.15, 3.15, 3.15]}, "guest_Voronoi_volume_A3": 16.3, "largest_move_of_the_host_A": 0.05, "guest_Bader_charge_e": 1.36}}], "at_the_boundary": [{"form": "in place of Mo, 0.9 Å from the plane (the roomiest site)", "such_places_per_nm2": 7.9, "r²SCAN": {"site_without_the_guest": {"neighbours": "12 Mo at a mean 2.95 Å", "Voronoi_volume_A3": 17.7}, "guest_to_neighbours_A": {"Mo": [2.79, 2.8, 2.87, 2.94, 2.94, 2.95, 2.95, 3.08, 3.13, 3.18, 3.31, 3.32, 3.35, 3.45, 3.45]}, "guest_Voronoi_volume_A3": 18.9, "largest_move_of_the_host_A": 0.15, "guest_Bader_charge_e": 1.45, "segregation_energy_eV": -0.73}}, {"form": "in place of Mo, 1.7 Å from the plane", "such_places_per_nm2": 7.9, "r²SCAN": {"site_without_the_guest": {"neighbours": "9 Mo at a mean 2.78 Å", "Voronoi_volume_A3": 16.4}, "guest_to_neighbours_A": {"Mo": [2.51, 2.76, 2.76, 2.78, 2.81, 2.89, 2.93, 2.99, 3.11]}, "guest_Voronoi_volume_A3": 17.3, "largest_move_of_the_host_A": 0.11, "guest_Bader_charge_e": 1.33, "segregation_energy_eV": 0.01}}, {"form": "in place of Mo, 2.3 Å from the plane", "such_places_per_nm2": 7.9, "r²SCAN": {"site_without_the_guest": {"neighbours": "11 Mo at a mean 2.84 Å", "Voronoi_volume_A3": 16.2}, "guest_to_neighbours_A": {"Mo": [2.6, 2.76, 2.78, 2.79, 2.79, 2.86, 2.86, 2.98, 3.07, 3.18, 3.22, 3.23, 3.23]}, "guest_Voronoi_volume_A3": 17.3, "largest_move_of_the_host_A": 0.16, "guest_Bader_charge_e": 1.34, "segregation_energy_eV": 0.11}}, {"form": "in place of Mo, 2.9 Å from the plane", "such_places_per_nm2": 7.9, "r²SCAN": {"site_without_the_guest": {"neighbours": "14 Mo at a mean 2.90 Å", "Voronoi_volume_A3": 15.5}, "guest_to_neighbours_A": {"Mo": [2.73, 2.74, 2.76, 2.77, 2.78, 2.79, 2.82, 2.85, 3.0, 3.11, 3.13, 3.17, 3.18, 3.19]}, "guest_Voronoi_volume_A3": 16.2, "largest_move_of_the_host_A": 0.08, "guest_Bader_charge_e": 1.35, "segregation_energy_eV": 0.15}}, {"form": "in place of Mo, 3.5 Å from the plane", "such_places_per_nm2": 7.9, "r²SCAN": {"site_without_the_guest": {"neighbours": "14 Mo at a mean 2.92 Å", "Voronoi_volume_A3": 15.9}, "guest_to_neighbours_A": {"Mo": [2.72, 2.77, 2.78, 2.8, 2.82, 2.82, 2.83, 2.93, 3.06, 3.13, 3.16, 3.17, 3.21, 3.21]}, "guest_Voronoi_volume_A3": 16.7, "largest_move_of_the_host_A": 0.13, "guest_Bader_charge_e": 1.38, "segregation_energy_eV": 0.15}}, {"form": "in place of Mo, 0.6 Å from the plane (the tightest site)", "such_places_per_nm2": 7.9, "r²SCAN": {"site_without_the_guest": {"neighbours": "10 Mo at a mean 2.78 Å", "Voronoi_volume_A3": 15.5}, "guest_to_neighbours_A": {"Mo": [2.54, 2.64, 2.74, 2.78, 2.78, 2.79, 2.94, 3.01, 3.02, 3.13, 3.15]}, "guest_Voronoi_volume_A3": 16.6, "largest_move_of_the_host_A": 0.19, "guest_Bader_charge_e": 1.24, "segregation_energy_eV": 0.54}}], "lowest_form": {"segregation_energy_eV": {"r²SCAN": -0.73, "PBEsol": -0.66, "RPBE": -0.69}, "agreement": "The methods agree on the sign. In r²SCAN, PBEsol and RPBE the boundary binds the guest. They span 0.07 eV, or 10% of the largest."}, "cohesion": {"method": "The cell is parted at the weakest cut that was found for the clean boundary (others may be as weak) by 13 Å of vacuum, with a dipole correction, and relaxed. The change in the work of separation is the guest's energy on the faces less that in its lowest form at the boundary (Rice and Wang's measure), so a positive one strengthens it and a negative one embrittles it. This is ideal brittle parting, with no plasticity, and it matters only as far as the guest gathers there. r²SCAN relaxed 3 of the potential's forms on the faces.", "lab_check": "This sort passed its lab check, of the sign of a guest's effect on cohesion in metals. Most of those measurements are loose, and the size of the change is unchecked.", "with_the_guest_in_its_lowest_form_on_or_just_under_either_face": {"form": "in place of Mo, 0.4 Å beyond the outermost plane of a face", "r²SCAN": {"site_without_the_guest": {"neighbours": "8 Mo at a mean 2.80 Å"}, "guest_off_that_site_A": 0.41, "guest_to_neighbours_A": {"Mo": [2.84, 2.87, 2.89, 2.92, 2.93, 3.15, 3.2, 3.28]}, "largest_move_of_the_host_A": 0.13, "guest_Bader_charge_e": 1.26, "change_in_work_function_eV": -0.25, "segregation_energy_eV": -1.27}, "change_in_work_of_separation_eV_per_guest": {"r²SCAN": -0.54, "PBEsol": -0.63, "RPBE": -0.47}, "at_this_coverage": {"r²SCAN": {"J_m2": -0.09, "percent_of_the_clean_work": -1.9}}, "agreement": "The methods agree on the sign. In r²SCAN, PBEsol and RPBE it lowers the work of separation of the boundary. They span 0.16 eV, or 25% of the largest."}, "with_the_guest_left_where_that_cut_finds_it": {"form": "in place of Mo, in the outermost plane of a face", "r²SCAN": {"site_without_the_guest": {"neighbours": "10 Mo at a mean 2.85 Å"}, "guest_off_that_site_A": 0.39, "guest_to_neighbours_A": {"Mo": [2.84, 2.85, 2.86, 2.87, 2.95, 2.98, 3.11, 3.17, 3.29, 3.32]}, "largest_move_of_the_host_A": 0.2, "guest_Bader_charge_e": 1.34, "change_in_work_function_eV": -0.11, "segregation_energy_eV": -1.1}, "change_in_work_of_separation_eV_per_guest": {"r²SCAN": -0.36, "PBEsol": -0.43, "RPBE": -0.33}, "at_this_coverage": {"r²SCAN": {"J_m2": -0.06, "percent_of_the_clean_work": -1.3}}, "agreement": "The methods agree on the sign. In r²SCAN, PBEsol and RPBE it lowers the work of this parting, which isn't the easiest. They span 0.10 eV, or 23% of the largest."}}, "structure": {"about": "The lowest form at the boundary, relaxed in r²SCAN, in Å, from the guest outwards. The boundary is normal to z.", "cell": [[10.915, 0.0, 0.0], [-4.548, 9.276, 0.0], [0.0, 0.0, 25.211]], "atoms": "Sc 0.00 0.00 0.00; Mo -0.85 2.66 0.09; Mo 2.79 0.01 -0.16; Mo -2.87 -0.04 -0.16; Mo -1.34 -2.24 1.35; Mo 1.40 -2.22 1.31; Mo 0.89 1.69 -2.25; Mo 0.74 -2.66 -1.05; Mo -1.01 -0.80 -2.80; Mo -0.55 -0.49 3.04; Mo 1.89 2.55 0.07; Mo 1.18 1.94 2.41; Mo -1.83 1.65 -2.22; Mo 1.72 -0.78 -2.76; Mo -1.99 -2.63 -1.02; Mo -1.53 1.95 2.40; Mo 2.18 -0.47 3.00; Mo -3.58 2.52 0.08; Mo -3.26 -0.46 3.02; Mo 3.47 -2.63 -1.04; Mo -0.04 4.24 -1.66; Mo 3.61 1.67 -2.24; Mo -3.73 -0.79 -2.76; Mo 0.39 -3.02 3.67; Mo -0.05 0.97 -4.68; Mo -4.05 -2.17 1.32; Mo -0.07 -3.29 -3.48; Mo 4.14 -2.18 1.31; Mo 0.36 4.58 1.65; Mo 3.91 1.94 2.40; Mo 0.36 1.30 4.86; Mo -4.27 1.94 2.41; Mo 2.70 4.23 -1.64; Mo -2.35 -3.03 3.66; Mo 4.47 -0.79 -2.77; Mo -2.78 4.23 -1.65; Mo -4.58 1.67 -2.25; Mo 5.41 -0.02 -0.20; Mo -2.39 4.58 1.65; Mo -0.98 3.48 -4.08; Mo 2.66 -3.29 -3.48; Mo 2.68 0.97 -4.68; Mo -2.78 0.98 -4.68; Mo -2.80 -3.30 -3.47; Mo 0.83 -1.52 -5.28; Mo -2.37 1.30 4.86; Mo 1.76 3.47 -4.08; Mo 3.12 -3.01 3.66; Mo -0.57 3.80 4.17; Mo 3.07 4.56 1.64; Mo 1.28 -1.20 5.48; Mo -1.45 -1.20 5.47; Mo 4.92 -0.47 3.01; Mo -1.90 -1.51 -5.27; Mo 3.09 1.29 4.85; Mo 2.16 3.80 4.16; Mo -3.70 3.48 -4.08; Mo -3.29 3.80 4.17; Mo 3.56 -1.52 -5.28; Mo -6.28 2.55 0.08; Mo 6.19 -2.65 -1.03; Mo 4.00 -1.20 5.47; Mo -4.18 -1.20 5.47; Mo -5.11 4.54 1.65; Mo -5.51 4.22 -1.65; Mo 0.82 2.75 -6.53; Mo -0.53 -3.70 6.08; Mo -5.10 1.30 4.85; Mo -4.63 -1.51 -5.28; Mo -0.98 0.25 -7.13; Mo 5.39 -3.29 -3.48; Mo -0.97 -4.03 -5.94; Mo -5.51 0.97 -4.68; Mo -1.91 2.76 -6.54; Mo 1.74 0.25 -7.14; Mo -0.53 0.58 7.34; Mo 1.76 -4.03 -5.95; Mo 2.20 -3.70 6.09; Mo 1.26 3.08 6.67; Mo -1.46 3.09 6.67; Mo 5.84 -3.01 3.65; Mo 2.20 0.58 7.34; Mo -3.26 -3.70 6.08; Mo 3.55 2.76 -6.53; Mo -3.71 0.25 -7.13; Mo -3.26 0.58 7.34; Mo -0.08 -2.25 -7.75; Mo 0.35 -1.91 7.93; Mo -6.02 3.79 4.17; Mo -6.43 3.47 -4.08; Mo 4.47 0.25 -7.14; Mo -4.19 3.09 6.67; Mo 4.49 -4.03 -5.94; Mo -4.64 2.76 -6.54; Mo -2.38 -1.91 7.93; Mo 2.66 -2.26 -7.75; Mo -2.80 -2.26 -7.76; Mo 4.93 -3.70 6.08; Mo 3.08 -1.91 7.93; Mo 4.93 0.58 7.34; Mo -0.11 2.06 -8.97; Mo 0.37 2.37 9.15; Mo 2.62 2.06 -8.97; Mo -2.83 2.06 -8.97; Mo 0.81 -0.50 -9.58; Mo -0.96 4.52 -8.46; Mo 1.28 -4.41 8.53; Mo 5.38 -2.25 -7.76; Mo -1.45 -4.41 8.53; Mo -2.36 2.37 9.15; Mo 1.77 4.52 -8.46; Mo -1.91 -0.50 -9.58; Mo 1.30 -0.14 9.85; Mo 3.10 2.37 9.14; Mo -1.42 -0.14 9.85; Mo 5.81 -1.91 7.93; Mo -6.92 3.08 6.67; Mo 7.22 -4.03 -5.95; Mo 3.54 -0.50 -9.58; Mo -3.69 4.52 -8.46; Mo 4.00 -4.41 8.53; Mo -0.89 -2.90 -10.20; Mo 4.03 -0.14 9.85; Mo -4.64 -0.50 -9.58; Mo -4.15 -0.14 9.85; Mo -0.57 -2.59 10.36; Mo -5.08 2.37 9.14; Mo -5.56 2.06 -8.97; Mo 1.84 -2.90 -10.20; Mo 2.16 -2.59 10.36; Mo -3.30 -2.59 10.36; Mo -3.62 -2.90 -10.20; Mo -1.12 1.20 -11.29; Mo 1.60 1.20 -11.29; Mo -6.42 4.52 -8.46; Mo 4.57 -2.90 -10.20; Mo 0.84 3.74 -11.01; Mo -0.43 1.73 11.59; Mo 6.73 -4.41 8.53; Mo 4.89 -2.59 10.36; Mo -1.89 3.74 -11.01; Mo 1.27 4.14 10.98; Mo -1.46 4.14 10.98; Mo 2.29 1.73 11.59; Mo -3.85 1.20 -11.29; Mo -3.16 1.73 11.59; Mo 4.33 1.20 -11.29; Mo 3.57 3.74 -11.01; Mo 0.38 -0.90 12.40; Mo -4.19 4.14 10.98; Mo -4.62 3.74 -11.01; Mo -2.35 -0.90 12.40; Mo 3.11 -0.90 12.40; Mo 1.15 -3.44 -12.53; Mo -1.58 -3.44 -12.53; Mo -5.89 1.73 11.59; Mo 3.88 -3.44 -12.53; Mo -6.92 4.13 10.98; Mo 5.84 -0.90 12.40; Mo 6.61 -3.44 -12.53"}, "run_times": ["relaxations with the learned potential PET-MAD, which propose the guest's sites, 3 runs (128 to 160 atoms): 83 to 129 s each on 16 vCPUs (AMD EPYC, Intel Xeon).", "r²SCAN relaxation, 12 runs (128 to 160 atoms): 177 to 1,985 s each on 8 vCPUs (AMD EPYC, AMD EPYC 9755).", "r²SCAN single point, with a search for lower electronic states, in the DFT code, 11 runs (128 to 161 atoms): 340 to 7,121 s each on 16 vCPUs (AMD EPYC, Intel Xeon).", "r²SCAN single point, with a search for lower electronic states, in the DFT code, 2 runs (128 to 160 atoms): 33 to 69 s each on one H200.", "PBEsol stresses of the perfect crystal, for its lattice, in the DFT code (1 atoms): 5 s on 16 vCPUs (AMD EPYC).", "PBEsol single point, with a search for lower electronic states, in the DFT code, 3 runs (128 to 160 atoms): 20 to 32 s each on one H200.", "PBEsol single point, with a search for lower electronic states, in the DFT code, 2 runs (128 to 160 atoms): 144 to 493 s each on 16 vCPUs (AMD EPYC, Intel Xeon).", "RPBE stresses of the perfect crystal, for its lattice, in the DFT code (1 atoms): 4 s on 16 vCPUs (AMD EPYC).", "RPBE single point, with a search for lower electronic states, in the DFT code, 3 runs (128 to 160 atoms): 20 to 28 s each on one H200.", "RPBE single point, with a search for lower electronic states, in the DFT code, 2 runs (128 to 160 atoms): 100 to 947 s each on 16 vCPUs (AMD EPYC, Intel Xeon).", "r²SCAN relaxation, 5 runs (160 to 161 atoms): 354 to 744 s each on 16 vCPUs (AMD EPYC, Intel Xeon, Intel Xeon 6975P-C).", "PBEsol single point, with a search for lower electronic states, in the DFT code, 2 runs (160 atoms): 32 to 38 s each on one H100.", "RPBE single point, with a search for lower electronic states, in the DFT code, 2 runs (160 atoms): 37 to 46 s each on one H100."]}